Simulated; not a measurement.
{"series": "Thermal ALD from Ni(CH2CHCH2)2 and SiCl4 and then H2", "what_changes": "the film or its face", "about": "These values are gathered from the members' own records, and the series may have further members that aren't given here. A pair of members is compared in the methods that have both. The methods disagree on it if two put it in opposite orders, each by more than any stated margin, and it's otherwise too close to tell if one is within that margin. Signs are counted likewise. A percentage is null where the mean size is within the margin. Agreement between methods doesn't show that they're right.", "quantities": [{"quantity": "the lowest temperature at which the precursor by itself goes on depositing its metal, or a carbide, nitride, oxide or phosphide of it, in K", "methods_and_checks": ["Our own mean-field simulations of thermal ALD on one face of the film, every 25 °C from 50 to 650 °C, with rate constants from plane-wave DFT: rev-vdW-DF2's structures and vibrations, and each functional's single points. Doses are 10 Pa of the precursor for 2 s and 100 Pa of each co-reactant for 10 s. optB88-vdW is close kin to rev-vdW-DF2, and RPBE has no dispersion, which can give a molecule a false barrier to landing. The model has only the film's own surface and buries free carbon only where a quantity says so, so it can miss the decomposition that ends a real window. It assumes that by-products never return, so that an uphill cycle can run, that a dose of Si or B limits itself, and that just one layer of a compound film can react in a cycle, and mixes freely. It also assumes that H and a co-reactant's own species don't crowd the precursor's, though in DFT's layers they do. Many windows rest on that, so a note gives rev-vdW-DF2's value with shared crowding where it differs. Each cycle has its own list of steps, whose choice can change a carbon-bearing precursor's growth hundreds of times, and decide whether there is any. A full layer can jam, since a step's products need their whole size in it, which can give a false lack of growth. Growth can be very sensitive to those sizes: making one residue 7% smaller cut one cycle's a hundredfold, and giving fragments that differ only in H their own sizes, in place of one, moved some onsets by over 200 K, in several functionals alike. Growth counts as the film's where it's near its composition, the precursor doesn't go on depositing with its residues, and no one foreign solid stays favoured, with over one atom a nm² of its foreign elements on the face, through all the doses (in unlimited growth, the precursor's) of the last cycle, or of most of the last ones where they swing. One usually is after some dose, so a real film may be impure. Growth doesn't count as self-limited where a longer dose of the precursor, or of a co-reactant with Al or Zn, was found to raise the deposit steeply, to several layers. All four functionals put every checked deposition from a halide, a carbonyl or RuO4 too far uphill, by about half of its enthalpy's mean size, so a lack of growth, or etching, may be false even where they agree. This model missed our pass mark against published processes (70% of each outcome right, and temperatures within 50 K, better than guessing their median and 75% in order). So did an earlier version, whose cases guided its changes. It ran at its own doses, on flat faces, and is fitted to no case, but wasn't built blind to any. Growth counted, self-limited or not, at any temperature that the paper tried, unless one foreign solid stayed favoured. The figures are rev-vdW-DF2's. Its new cases are too few for a pass. Of 6 processes that grew the metal, it grew it in 3, but all of those are just old cases with one more dose. In 6 that grew an oxide or a nitride, it grew no metal, but nothing else either. For 7 precursors, its temperatures of decomposition were a mean 219 K from the published ones (42% of the absolute temperature; +162 K with its sign), or 120 K (23%; +40 K) if their carbon can become graphite, against 85 K for guessing their median. Many of the published ones are only upper bounds, and one is disputed. On the old cases, which are no test of the changes, it grew the metal in 19 of the 24 that did (RPBE in 4, and rev-vdW-DF2 in 2 if every adsorbate crowds every other), and wrongly in 3 of the 11 that didn't. It was off by 78 K (16%; +58 K) in 18 lowest reported temperatures of growth, against 47 K for guessing, and by 267 K (50%; +255 K) in 8 of decomposition, or 126 K (24%; +37 K) with graphite, against 86 K. Temperatures outside 50 to 650 °C count as those ends, and without graphite 9 of the 15 precursors didn't decompose below 650 °C. Most of the processes that grew the metal burn the ligands of Ru, Rh or Ir, and none confirms the model's growth from a chloride, or of a silicide or an aluminide. The model also missed our pass mark on published processes for Co, Cu, Ni, Pt, W and four nitrides, with no silicide or aluminide among them. They were listed beforehand, but the model was then changed after runs on closely related cycles, and a few weren't calculated. In rev-vdW-DF2 it grew the metal in 13 of 15 that did (7 if every adsorbate crowds every other, and 4 in RPBE), though two of those were only a Cu precursor's own decomposition. The count stayed at 13 until more of nitrogen's steps were added, which made it 14, but that came after these results had been seen, so the gain is no test. It grew the metal in just 2 of 12 more that had been set aside as poorer tests. It grew a conducting nitride in 2 of 10 that did, and only from 450 °C. Of 28 that gave an oxide, another nitride or nothing, it wrongly grew the conductor in 11 (4 with that crowding), and nothing in 14. With O₂ or O₃ as the only co-reactant, all 12 processes of Co, Cu, Ni and W really gave oxides, but it gave the metal in 7. It was off by a mean 122 K (23% of the absolute temperature; +89 K with its sign) in 11 lowest reported temperatures of growth, most of all on the nitrides, against 79 K for guessing their median. In 11 temperatures of decomposition, many only bounds and none on Cu or Ni, it was off by 264 K (51%; +264 K), or 135 K (26%; +84 K) with graphite, against 66 K. Those figures count as 650 °C the 2 that didn't grow below that, and the 7 that didn't decompose (1 with graphite)."], "members": [{"member": "NiSi(010)", "note": "With shared crowding, 523 K. Any metal from the precursor by itself grows at this compound face's rates, though it would soon cover the face, so such growth may be false. As the precursor lands, a ligand already lets go of much of its hold on the metal, so its binding includes that, and its first barriers aren't those of the whole molecule. Whether a search finds such a form is partly chance, and can make similar precursors' binding differ by over 2 eV. The precursor's carbon has no sink in the model's main runs, so any that stays shuts the face, and limits the growth by assumption. A lack of deposition by the precursor alone, or a window's upper end, is therefore no sign that it's stable. In the other limit, if its carbon can also become graphite with no barrier, which may be too easy, the precursor alone first goes on depositing at 150 °C in rev-vdW-DF2. Only bare C atoms and chains become graphite, so any other fragments can jam the face, and delay that by over 100 K. Near or below the simulated amounts of Ni*, DFT's layers rebuild the face or react, so their saturation is unsure, and a real face may go on reacting.", "rev-vdW-DF2": 448.0, "r²SCAN+rVV10": 498.0, "optB88-vdW": 473.0, "RPBE": 473.0}, {"member": "NiSi(111)", "note": "With shared crowding, 673 K. Any metal from the precursor by itself grows at this compound face's rates, though it would soon cover the face, so such growth may be false. The precursor's carbon has no sink in the model's main runs, so any that stays shuts the face, and limits the growth by assumption. A lack of deposition by the precursor alone, or a window's upper end, is therefore no sign that it's stable. In the other limit, if its carbon can also become graphite with no barrier, which may be too easy, the precursor alone first goes on depositing at 325 °C in rev-vdW-DF2. Only bare C atoms and chains become graphite, so any other fragments can jam the face, and delay that by over 100 K.", "rev-vdW-DF2": 573.0, "r²SCAN+rVV10": 598.0, "optB88-vdW": 598.0, "RPBE": 648.0}, {"member": "NiSi₂(111)", "note": "With shared crowding, 548 K. Any metal from the precursor by itself grows at this compound face's rates, though it would soon cover the face, so such growth may be false. The precursor's carbon has no sink in the model's main runs, so any that stays shuts the face, and limits the growth by assumption. A lack of deposition by the precursor alone, or a window's upper end, is therefore no sign that it's stable. In the other limit, if its carbon can also become graphite with no barrier, which may be too easy, the precursor alone first goes on depositing at 250 °C in rev-vdW-DF2. Only bare C atoms and chains become graphite, so any other fragments can jam the face, and delay that by over 100 K. Near or below the simulated amounts of Ni* and CH2CHCH2*, DFT's layers rebuild the face or react, so their saturation is unsure, and a real face may go on reacting.", "rev-vdW-DF2": 523.0, "r²SCAN+rVV10": 523.0, "optB88-vdW": 523.0, "RPBE": 498.0}, {"member": "δ-Ni₂Si(100)", "note": "With shared crowding, 323 K. Any metal from the precursor by itself grows at this compound face's rates, though it would soon cover the face, so such growth may be false. At 200 °C in optB88-vdW the deposit rises in step with the precursor's dose, though the precursor alone deposits almost nothing. That run has only the shared steps, and may crowd the precursor's own O, N or Si differently, so either result may be false. As the precursor lands, a ligand already lets go of much of its hold on the metal, so its binding includes that, and its first barriers aren't those of the whole molecule. Whether a search finds such a form is partly chance, and can make similar precursors' binding differ by over 2 eV. The precursor's carbon has no sink in the model's main runs, so any that stays shuts the face, and limits the growth by assumption. A lack of deposition by the precursor alone, or a window's upper end, is therefore no sign that it's stable. In the other limit, if its carbon can also become graphite with no barrier, which may be too easy, the precursor alone first goes on depositing at 125 °C in rev-vdW-DF2. Only bare C atoms and chains become graphite, so any other fragments can jam the face, and delay that by over 100 K.", "rev-vdW-DF2": 398.0, "r²SCAN+rVV10": 423.0, "optB88-vdW": 398.0, "RPBE": 373.0}], "agreement": {"margin": 25.0, "all methods but RPBE": {"on_each_member's_sign": {"agree": 4, "disagree": 0}, "on_each_pair's_order": {"agree": 5, "disagree": 0, "too_close_to_tell": 1}}, "all methods": {"on_each_member's_sign": {"agree": 4, "disagree": 0}, "on_each_pair's_order": {"agree": 5, "disagree": 0, "too_close_to_tell": 1}}, "r²SCAN+rVV10 against rev-vdW-DF2": {"on_each_member's_sign": {"agree": 4, "disagree": 0}, "on_each_pair's_order": {"agree": 5, "disagree": 0, "too_close_to_tell": 1}, "mean_difference": 25.0, "mean_absolute_difference_as_percent_of_the_mean_size": 5.1, "mean_absolute_difference_in_changes_between_members_as_percent_of_their_mean_size": 25.0}, "optB88-vdW against rev-vdW-DF2": {"on_each_member's_sign": {"agree": 4, "disagree": 0}, "on_each_pair's_order": {"agree": 6, "disagree": 0}, "mean_difference": 12.5, "mean_absolute_difference_as_percent_of_the_mean_size": 2.6, "mean_absolute_difference_in_changes_between_members_as_percent_of_their_mean_size": 16.7}, "RPBE against rev-vdW-DF2": {"on_each_member's_sign": {"agree": 4, "disagree": 0}, "on_each_pair's_order": {"agree": 5, "disagree": 0, "too_close_to_tell": 1}, "mean_difference": 12.5, "mean_absolute_difference_as_percent_of_the_mean_size": 7.7, "mean_absolute_difference_in_changes_between_members_as_percent_of_their_mean_size": 58.3}}}, {"quantity": "the lowest temperature at which one dose of the precursor by itself leaves a C atom a nm² in broken ligands, in K", "methods_and_checks": ["Our own mean-field simulations of thermal ALD on one face of the film, every 25 °C from 50 to 650 °C, with rate constants from plane-wave DFT: rev-vdW-DF2's structures and vibrations, and each functional's single points. Doses are 10 Pa of the precursor for 2 s and 100 Pa of each co-reactant for 10 s. optB88-vdW is close kin to rev-vdW-DF2, and RPBE has no dispersion, which can give a molecule a false barrier to landing. The model has only the film's own surface and buries free carbon only where a quantity says so, so it can miss the decomposition that ends a real window. It assumes that by-products never return, so that an uphill cycle can run, that a dose of Si or B limits itself, and that just one layer of a compound film can react in a cycle, and mixes freely. It also assumes that H and a co-reactant's own species don't crowd the precursor's, though in DFT's layers they do. Many windows rest on that, so a note gives rev-vdW-DF2's value with shared crowding where it differs. Each cycle has its own list of steps, whose choice can change a carbon-bearing precursor's growth hundreds of times, and decide whether there is any. A full layer can jam, since a step's products need their whole size in it, which can give a false lack of growth. Growth can be very sensitive to those sizes: making one residue 7% smaller cut one cycle's a hundredfold, and giving fragments that differ only in H their own sizes, in place of one, moved some onsets by over 200 K, in several functionals alike. Growth counts as the film's where it's near its composition, the precursor doesn't go on depositing with its residues, and no one foreign solid stays favoured, with over one atom a nm² of its foreign elements on the face, through all the doses (in unlimited growth, the precursor's) of the last cycle, or of most of the last ones where they swing. One usually is after some dose, so a real film may be impure. Growth doesn't count as self-limited where a longer dose of the precursor, or of a co-reactant with Al or Zn, was found to raise the deposit steeply, to several layers. All four functionals put every checked deposition from a halide, a carbonyl or RuO4 too far uphill, by about half of its enthalpy's mean size, so a lack of growth, or etching, may be false even where they agree. This model missed our pass mark against published processes (70% of each outcome right, and temperatures within 50 K, better than guessing their median and 75% in order). So did an earlier version, whose cases guided its changes. It ran at its own doses, on flat faces, and is fitted to no case, but wasn't built blind to any. Growth counted, self-limited or not, at any temperature that the paper tried, unless one foreign solid stayed favoured. The figures are rev-vdW-DF2's. Its new cases are too few for a pass. Of 6 processes that grew the metal, it grew it in 3, but all of those are just old cases with one more dose. In 6 that grew an oxide or a nitride, it grew no metal, but nothing else either. For 7 precursors, its temperatures of decomposition were a mean 219 K from the published ones (42% of the absolute temperature; +162 K with its sign), or 120 K (23%; +40 K) if their carbon can become graphite, against 85 K for guessing their median. Many of the published ones are only upper bounds, and one is disputed. On the old cases, which are no test of the changes, it grew the metal in 19 of the 24 that did (RPBE in 4, and rev-vdW-DF2 in 2 if every adsorbate crowds every other), and wrongly in 3 of the 11 that didn't. It was off by 78 K (16%; +58 K) in 18 lowest reported temperatures of growth, against 47 K for guessing, and by 267 K (50%; +255 K) in 8 of decomposition, or 126 K (24%; +37 K) with graphite, against 86 K. Temperatures outside 50 to 650 °C count as those ends, and without graphite 9 of the 15 precursors didn't decompose below 650 °C. Most of the processes that grew the metal burn the ligands of Ru, Rh or Ir, and none confirms the model's growth from a chloride, or of a silicide or an aluminide. The model also missed our pass mark on published processes for Co, Cu, Ni, Pt, W and four nitrides, with no silicide or aluminide among them. They were listed beforehand, but the model was then changed after runs on closely related cycles, and a few weren't calculated. In rev-vdW-DF2 it grew the metal in 13 of 15 that did (7 if every adsorbate crowds every other, and 4 in RPBE), though two of those were only a Cu precursor's own decomposition. The count stayed at 13 until more of nitrogen's steps were added, which made it 14, but that came after these results had been seen, so the gain is no test. It grew the metal in just 2 of 12 more that had been set aside as poorer tests. It grew a conducting nitride in 2 of 10 that did, and only from 450 °C. Of 28 that gave an oxide, another nitride or nothing, it wrongly grew the conductor in 11 (4 with that crowding), and nothing in 14. With O₂ or O₃ as the only co-reactant, all 12 processes of Co, Cu, Ni and W really gave oxides, but it gave the metal in 7. It was off by a mean 122 K (23% of the absolute temperature; +89 K with its sign) in 11 lowest reported temperatures of growth, most of all on the nitrides, against 79 K for guessing their median. In 11 temperatures of decomposition, many only bounds and none on Cu or Ni, it was off by 264 K (51%; +264 K), or 135 K (26%; +84 K) with graphite, against 66 K. Those figures count as 650 °C the 2 that didn't grow below that, and the 7 that didn't decompose (1 with graphite)."], "members": [{"member": "NiSi(010)", "note": "Perhaps lower in rev-vdW-DF2, r²SCAN+rVV10, optB88-vdW and RPBE. With shared crowding, 373 K. Any metal from the precursor by itself grows at this compound face's rates, though it would soon cover the face, so such growth may be false. As the precursor lands, a ligand already lets go of much of its hold on the metal, so its binding includes that, and its first barriers aren't those of the whole molecule. Whether a search finds such a form is partly chance, and can make similar precursors' binding differ by over 2 eV. The precursor's carbon has no sink in the model's main runs, so any that stays shuts the face, and limits the growth by assumption. A lack of deposition by the precursor alone, or a window's upper end, is therefore no sign that it's stable. In the other limit, if its carbon can also become graphite with no barrier, which may be too easy, the precursor alone first goes on depositing at 150 °C in rev-vdW-DF2. Only bare C atoms and chains become graphite, so any other fragments can jam the face, and delay that by over 100 K. Near or below the simulated amounts of Ni*, DFT's layers rebuild the face or react, so their saturation is unsure, and a real face may go on reacting.", "rev-vdW-DF2": 323.0, "r²SCAN+rVV10": 323.0, "optB88-vdW": 323.0, "RPBE": 323.0}, {"member": "NiSi(111)", "note": "Perhaps lower in rev-vdW-DF2, r²SCAN+rVV10, optB88-vdW and RPBE. With shared crowding, 548 K. Any metal from the precursor by itself grows at this compound face's rates, though it would soon cover the face, so such growth may be false. The precursor's carbon has no sink in the model's main runs, so any that stays shuts the face, and limits the growth by assumption. A lack of deposition by the precursor alone, or a window's upper end, is therefore no sign that it's stable. In the other limit, if its carbon can also become graphite with no barrier, which may be too easy, the precursor alone first goes on depositing at 325 °C in rev-vdW-DF2. Only bare C atoms and chains become graphite, so any other fragments can jam the face, and delay that by over 100 K.", "rev-vdW-DF2": 323.0, "r²SCAN+rVV10": 323.0, "optB88-vdW": 323.0, "RPBE": 323.0}, {"member": "NiSi₂(111)", "note": "Perhaps lower in rev-vdW-DF2, r²SCAN+rVV10, optB88-vdW and RPBE. With shared crowding, 473 K. Any metal from the precursor by itself grows at this compound face's rates, though it would soon cover the face, so such growth may be false. The precursor's carbon has no sink in the model's main runs, so any that stays shuts the face, and limits the growth by assumption. A lack of deposition by the precursor alone, or a window's upper end, is therefore no sign that it's stable. In the other limit, if its carbon can also become graphite with no barrier, which may be too easy, the precursor alone first goes on depositing at 250 °C in rev-vdW-DF2. Only bare C atoms and chains become graphite, so any other fragments can jam the face, and delay that by over 100 K. Near or below the simulated amounts of Ni* and CH2CHCH2*, DFT's layers rebuild the face or react, so their saturation is unsure, and a real face may go on reacting.", "rev-vdW-DF2": 323.0, "r²SCAN+rVV10": 323.0, "optB88-vdW": 323.0, "RPBE": 323.0}, {"member": "δ-Ni₂Si(100)", "note": "Perhaps lower in rev-vdW-DF2, r²SCAN+rVV10, optB88-vdW and RPBE. Any metal from the precursor by itself grows at this compound face's rates, though it would soon cover the face, so such growth may be false. At 200 °C in optB88-vdW the deposit rises in step with the precursor's dose, though the precursor alone deposits almost nothing. That run has only the shared steps, and may crowd the precursor's own O, N or Si differently, so either result may be false. As the precursor lands, a ligand already lets go of much of its hold on the metal, so its binding includes that, and its first barriers aren't those of the whole molecule. Whether a search finds such a form is partly chance, and can make similar precursors' binding differ by over 2 eV. The precursor's carbon has no sink in the model's main runs, so any that stays shuts the face, and limits the growth by assumption. A lack of deposition by the precursor alone, or a window's upper end, is therefore no sign that it's stable. In the other limit, if its carbon can also become graphite with no barrier, which may be too easy, the precursor alone first goes on depositing at 125 °C in rev-vdW-DF2. Only bare C atoms and chains become graphite, so any other fragments can jam the face, and delay that by over 100 K.", "rev-vdW-DF2": 323.0, "r²SCAN+rVV10": 323.0, "optB88-vdW": 323.0, "RPBE": 323.0}], "agreement": {"margin": 25.0, "all methods but RPBE": {"on_each_member's_sign": {"agree": 4, "disagree": 0}, "on_each_pair's_order": {"agree": 0, "disagree": 0, "too_close_to_tell": 6}}, "all methods": {"on_each_member's_sign": {"agree": 4, "disagree": 0}, "on_each_pair's_order": {"agree": 0, "disagree": 0, "too_close_to_tell": 6}}, "r²SCAN+rVV10 against rev-vdW-DF2": {"on_each_member's_sign": {"agree": 4, "disagree": 0}, "on_each_pair's_order": {"agree": 0, "disagree": 0, "too_close_to_tell": 6}, "mean_difference": 0.0, "mean_absolute_difference_as_percent_of_the_mean_size": 0.0, "mean_absolute_difference_in_changes_between_members_as_percent_of_their_mean_size": null}, "optB88-vdW against rev-vdW-DF2": {"on_each_member's_sign": {"agree": 4, "disagree": 0}, "on_each_pair's_order": {"agree": 0, "disagree": 0, "too_close_to_tell": 6}, "mean_difference": 0.0, "mean_absolute_difference_as_percent_of_the_mean_size": 0.0, "mean_absolute_difference_in_changes_between_members_as_percent_of_their_mean_size": null}, "RPBE against rev-vdW-DF2": {"on_each_member's_sign": {"agree": 4, "disagree": 0}, "on_each_pair's_order": {"agree": 0, "disagree": 0, "too_close_to_tell": 6}, "mean_difference": 0.0, "mean_absolute_difference_as_percent_of_the_mean_size": 0.0, "mean_absolute_difference_in_changes_between_members_as_percent_of_their_mean_size": null}}}, {"quantity": "the lowest temperature at which the precursor by itself goes on depositing if its carbon can also become graphite with no barrier, in K", "methods_and_checks": ["Our own mean-field simulations of thermal ALD on one face of the film, every 25 °C from 50 to 650 °C, with rate constants from plane-wave DFT: rev-vdW-DF2's structures and vibrations, and each functional's single points. Doses are 10 Pa of the precursor for 2 s and 100 Pa of each co-reactant for 10 s. optB88-vdW is close kin to rev-vdW-DF2, and RPBE has no dispersion, which can give a molecule a false barrier to landing. The model has only the film's own surface and buries free carbon only where a quantity says so, so it can miss the decomposition that ends a real window. It assumes that by-products never return, so that an uphill cycle can run, that a dose of Si or B limits itself, and that just one layer of a compound film can react in a cycle, and mixes freely. It also assumes that H and a co-reactant's own species don't crowd the precursor's, though in DFT's layers they do. Many windows rest on that, so a note gives rev-vdW-DF2's value with shared crowding where it differs. Each cycle has its own list of steps, whose choice can change a carbon-bearing precursor's growth hundreds of times, and decide whether there is any. A full layer can jam, since a step's products need their whole size in it, which can give a false lack of growth. Growth can be very sensitive to those sizes: making one residue 7% smaller cut one cycle's a hundredfold, and giving fragments that differ only in H their own sizes, in place of one, moved some onsets by over 200 K, in several functionals alike. Growth counts as the film's where it's near its composition, the precursor doesn't go on depositing with its residues, and no one foreign solid stays favoured, with over one atom a nm² of its foreign elements on the face, through all the doses (in unlimited growth, the precursor's) of the last cycle, or of most of the last ones where they swing. One usually is after some dose, so a real film may be impure. Growth doesn't count as self-limited where a longer dose of the precursor, or of a co-reactant with Al or Zn, was found to raise the deposit steeply, to several layers. All four functionals put every checked deposition from a halide, a carbonyl or RuO4 too far uphill, by about half of its enthalpy's mean size, so a lack of growth, or etching, may be false even where they agree. This model missed our pass mark against published processes (70% of each outcome right, and temperatures within 50 K, better than guessing their median and 75% in order). So did an earlier version, whose cases guided its changes. It ran at its own doses, on flat faces, and is fitted to no case, but wasn't built blind to any. Growth counted, self-limited or not, at any temperature that the paper tried, unless one foreign solid stayed favoured. The figures are rev-vdW-DF2's. Its new cases are too few for a pass. Of 6 processes that grew the metal, it grew it in 3, but all of those are just old cases with one more dose. In 6 that grew an oxide or a nitride, it grew no metal, but nothing else either. For 7 precursors, its temperatures of decomposition were a mean 219 K from the published ones (42% of the absolute temperature; +162 K with its sign), or 120 K (23%; +40 K) if their carbon can become graphite, against 85 K for guessing their median. Many of the published ones are only upper bounds, and one is disputed. On the old cases, which are no test of the changes, it grew the metal in 19 of the 24 that did (RPBE in 4, and rev-vdW-DF2 in 2 if every adsorbate crowds every other), and wrongly in 3 of the 11 that didn't. It was off by 78 K (16%; +58 K) in 18 lowest reported temperatures of growth, against 47 K for guessing, and by 267 K (50%; +255 K) in 8 of decomposition, or 126 K (24%; +37 K) with graphite, against 86 K. Temperatures outside 50 to 650 °C count as those ends, and without graphite 9 of the 15 precursors didn't decompose below 650 °C. Most of the processes that grew the metal burn the ligands of Ru, Rh or Ir, and none confirms the model's growth from a chloride, or of a silicide or an aluminide. The model also missed our pass mark on published processes for Co, Cu, Ni, Pt, W and four nitrides, with no silicide or aluminide among them. They were listed beforehand, but the model was then changed after runs on closely related cycles, and a few weren't calculated. In rev-vdW-DF2 it grew the metal in 13 of 15 that did (7 if every adsorbate crowds every other, and 4 in RPBE), though two of those were only a Cu precursor's own decomposition. The count stayed at 13 until more of nitrogen's steps were added, which made it 14, but that came after these results had been seen, so the gain is no test. It grew the metal in just 2 of 12 more that had been set aside as poorer tests. It grew a conducting nitride in 2 of 10 that did, and only from 450 °C. Of 28 that gave an oxide, another nitride or nothing, it wrongly grew the conductor in 11 (4 with that crowding), and nothing in 14. With O₂ or O₃ as the only co-reactant, all 12 processes of Co, Cu, Ni and W really gave oxides, but it gave the metal in 7. It was off by a mean 122 K (23% of the absolute temperature; +89 K with its sign) in 11 lowest reported temperatures of growth, most of all on the nitrides, against 79 K for guessing their median. In 11 temperatures of decomposition, many only bounds and none on Cu or Ni, it was off by 264 K (51%; +264 K), or 135 K (26%; +84 K) with graphite, against 66 K. Those figures count as 650 °C the 2 that didn't grow below that, and the 7 that didn't decompose (1 with graphite)."], "members": [{"member": "NiSi(010)", "note": "With shared crowding, 523 K. Any metal from the precursor by itself grows at this compound face's rates, though it would soon cover the face, so such growth may be false. As the precursor lands, a ligand already lets go of much of its hold on the metal, so its binding includes that, and its first barriers aren't those of the whole molecule. Whether a search finds such a form is partly chance, and can make similar precursors' binding differ by over 2 eV. The precursor's carbon has no sink in the model's main runs, so any that stays shuts the face, and limits the growth by assumption. A lack of deposition by the precursor alone, or a window's upper end, is therefore no sign that it's stable. In the other limit, if its carbon can also become graphite with no barrier, which may be too easy, the precursor alone first goes on depositing at 150 °C in rev-vdW-DF2. Only bare C atoms and chains become graphite, so any other fragments can jam the face, and delay that by over 100 K. Near or below the simulated amounts of Ni*, DFT's layers rebuild the face or react, so their saturation is unsure, and a real face may go on reacting.", "rev-vdW-DF2": 423.0, "r²SCAN+rVV10": 448.0, "optB88-vdW": 423.0, "RPBE": 498.0}, {"member": "NiSi(111)", "note": "With shared crowding, 673 K. Any metal from the precursor by itself grows at this compound face's rates, though it would soon cover the face, so such growth may be false. The precursor's carbon has no sink in the model's main runs, so any that stays shuts the face, and limits the growth by assumption. A lack of deposition by the precursor alone, or a window's upper end, is therefore no sign that it's stable. In the other limit, if its carbon can also become graphite with no barrier, which may be too easy, the precursor alone first goes on depositing at 325 °C in rev-vdW-DF2. Only bare C atoms and chains become graphite, so any other fragments can jam the face, and delay that by over 100 K.", "rev-vdW-DF2": 598.0, "r²SCAN+rVV10": 598.0, "optB88-vdW": 598.0, "RPBE": 623.0}, {"member": "NiSi₂(111)", "note": "With shared crowding, 548 K. Any metal from the precursor by itself grows at this compound face's rates, though it would soon cover the face, so such growth may be false. The precursor's carbon has no sink in the model's main runs, so any that stays shuts the face, and limits the growth by assumption. A lack of deposition by the precursor alone, or a window's upper end, is therefore no sign that it's stable. In the other limit, if its carbon can also become graphite with no barrier, which may be too easy, the precursor alone first goes on depositing at 250 °C in rev-vdW-DF2. Only bare C atoms and chains become graphite, so any other fragments can jam the face, and delay that by over 100 K. Near or below the simulated amounts of Ni* and CH2CHCH2*, DFT's layers rebuild the face or react, so their saturation is unsure, and a real face may go on reacting.", "rev-vdW-DF2": 523.0, "r²SCAN+rVV10": 523.0, "optB88-vdW": 523.0, "RPBE": 498.0}, {"member": "δ-Ni₂Si(100)", "note": "With shared crowding, 323 K. Any metal from the precursor by itself grows at this compound face's rates, though it would soon cover the face, so such growth may be false. At 200 °C in optB88-vdW the deposit rises in step with the precursor's dose, though the precursor alone deposits almost nothing. That run has only the shared steps, and may crowd the precursor's own O, N or Si differently, so either result may be false. As the precursor lands, a ligand already lets go of much of its hold on the metal, so its binding includes that, and its first barriers aren't those of the whole molecule. Whether a search finds such a form is partly chance, and can make similar precursors' binding differ by over 2 eV. The precursor's carbon has no sink in the model's main runs, so any that stays shuts the face, and limits the growth by assumption. A lack of deposition by the precursor alone, or a window's upper end, is therefore no sign that it's stable. In the other limit, if its carbon can also become graphite with no barrier, which may be too easy, the precursor alone first goes on depositing at 125 °C in rev-vdW-DF2. Only bare C atoms and chains become graphite, so any other fragments can jam the face, and delay that by over 100 K.", "rev-vdW-DF2": 398.0, "r²SCAN+rVV10": 423.0, "optB88-vdW": 398.0, "RPBE": 373.0}], "agreement": {"margin": 25.0, "all methods but RPBE": {"on_each_member's_sign": {"agree": 4, "disagree": 0}, "on_each_pair's_order": {"agree": 5, "disagree": 0, "too_close_to_tell": 1}}, "all methods": {"on_each_member's_sign": {"agree": 4, "disagree": 0}, "on_each_pair's_order": {"agree": 4, "disagree": 0, "too_close_to_tell": 2}}, "r²SCAN+rVV10 against rev-vdW-DF2": {"on_each_member's_sign": {"agree": 4, "disagree": 0}, "on_each_pair's_order": {"agree": 5, "disagree": 0, "too_close_to_tell": 1}, "mean_difference": 12.5, "mean_absolute_difference_as_percent_of_the_mean_size": 2.6, "mean_absolute_difference_in_changes_between_members_as_percent_of_their_mean_size": 14.3}, "optB88-vdW against rev-vdW-DF2": {"on_each_member's_sign": {"agree": 4, "disagree": 0}, "on_each_pair's_order": {"agree": 5, "disagree": 0, "too_close_to_tell": 1}, "mean_difference": 0.0, "mean_absolute_difference_as_percent_of_the_mean_size": 0.0, "mean_absolute_difference_in_changes_between_members_as_percent_of_their_mean_size": 0.0}, "RPBE against rev-vdW-DF2": {"on_each_member's_sign": {"agree": 4, "disagree": 0}, "on_each_pair's_order": {"agree": 4, "disagree": 0, "too_close_to_tell": 2}, "mean_difference": 12.5, "mean_absolute_difference_as_percent_of_the_mean_size": 7.7, "mean_absolute_difference_in_changes_between_members_as_percent_of_their_mean_size": 50.0}}}, {"quantity": "the width of the film's window of self-limited growth up to 400 °C, in K (25 for each temperature in it)", "methods_and_checks": ["Our own mean-field simulations of thermal ALD on one face of the film, every 25 °C from 50 to 650 °C, with rate constants from plane-wave DFT: rev-vdW-DF2's structures and vibrations, and each functional's single points. Doses are 10 Pa of the precursor for 2 s and 100 Pa of each co-reactant for 10 s. optB88-vdW is close kin to rev-vdW-DF2, and RPBE has no dispersion, which can give a molecule a false barrier to landing. The model has only the film's own surface and buries free carbon only where a quantity says so, so it can miss the decomposition that ends a real window. It assumes that by-products never return, so that an uphill cycle can run, that a dose of Si or B limits itself, and that just one layer of a compound film can react in a cycle, and mixes freely. It also assumes that H and a co-reactant's own species don't crowd the precursor's, though in DFT's layers they do. Many windows rest on that, so a note gives rev-vdW-DF2's value with shared crowding where it differs. Each cycle has its own list of steps, whose choice can change a carbon-bearing precursor's growth hundreds of times, and decide whether there is any. A full layer can jam, since a step's products need their whole size in it, which can give a false lack of growth. Growth can be very sensitive to those sizes: making one residue 7% smaller cut one cycle's a hundredfold, and giving fragments that differ only in H their own sizes, in place of one, moved some onsets by over 200 K, in several functionals alike. Growth counts as the film's where it's near its composition, the precursor doesn't go on depositing with its residues, and no one foreign solid stays favoured, with over one atom a nm² of its foreign elements on the face, through all the doses (in unlimited growth, the precursor's) of the last cycle, or of most of the last ones where they swing. One usually is after some dose, so a real film may be impure. Growth doesn't count as self-limited where a longer dose of the precursor, or of a co-reactant with Al or Zn, was found to raise the deposit steeply, to several layers. All four functionals put every checked deposition from a halide, a carbonyl or RuO4 too far uphill, by about half of its enthalpy's mean size, so a lack of growth, or etching, may be false even where they agree. This model missed our pass mark against published processes (70% of each outcome right, and temperatures within 50 K, better than guessing their median and 75% in order). So did an earlier version, whose cases guided its changes. It ran at its own doses, on flat faces, and is fitted to no case, but wasn't built blind to any. Growth counted, self-limited or not, at any temperature that the paper tried, unless one foreign solid stayed favoured. The figures are rev-vdW-DF2's. Its new cases are too few for a pass. Of 6 processes that grew the metal, it grew it in 3, but all of those are just old cases with one more dose. In 6 that grew an oxide or a nitride, it grew no metal, but nothing else either. For 7 precursors, its temperatures of decomposition were a mean 219 K from the published ones (42% of the absolute temperature; +162 K with its sign), or 120 K (23%; +40 K) if their carbon can become graphite, against 85 K for guessing their median. Many of the published ones are only upper bounds, and one is disputed. On the old cases, which are no test of the changes, it grew the metal in 19 of the 24 that did (RPBE in 4, and rev-vdW-DF2 in 2 if every adsorbate crowds every other), and wrongly in 3 of the 11 that didn't. It was off by 78 K (16%; +58 K) in 18 lowest reported temperatures of growth, against 47 K for guessing, and by 267 K (50%; +255 K) in 8 of decomposition, or 126 K (24%; +37 K) with graphite, against 86 K. Temperatures outside 50 to 650 °C count as those ends, and without graphite 9 of the 15 precursors didn't decompose below 650 °C. Most of the processes that grew the metal burn the ligands of Ru, Rh or Ir, and none confirms the model's growth from a chloride, or of a silicide or an aluminide. The model also missed our pass mark on published processes for Co, Cu, Ni, Pt, W and four nitrides, with no silicide or aluminide among them. They were listed beforehand, but the model was then changed after runs on closely related cycles, and a few weren't calculated. In rev-vdW-DF2 it grew the metal in 13 of 15 that did (7 if every adsorbate crowds every other, and 4 in RPBE), though two of those were only a Cu precursor's own decomposition. The count stayed at 13 until more of nitrogen's steps were added, which made it 14, but that came after these results had been seen, so the gain is no test. It grew the metal in just 2 of 12 more that had been set aside as poorer tests. It grew a conducting nitride in 2 of 10 that did, and only from 450 °C. Of 28 that gave an oxide, another nitride or nothing, it wrongly grew the conductor in 11 (4 with that crowding), and nothing in 14. With O₂ or O₃ as the only co-reactant, all 12 processes of Co, Cu, Ni and W really gave oxides, but it gave the metal in 7. It was off by a mean 122 K (23% of the absolute temperature; +89 K with its sign) in 11 lowest reported temperatures of growth, most of all on the nitrides, against 79 K for guessing their median. In 11 temperatures of decomposition, many only bounds and none on Cu or Ni, it was off by 264 K (51%; +264 K), or 135 K (26%; +84 K) with graphite, against 66 K. Those figures count as 650 °C the 2 that didn't grow below that, and the 7 that didn't decompose (1 with graphite)."], "members": [{"member": "NiSi(010)", "note": "Any metal from the precursor by itself grows at this compound face's rates, though it would soon cover the face, so such growth may be false. As the precursor lands, a ligand already lets go of much of its hold on the metal, so its binding includes that, and its first barriers aren't those of the whole molecule. Whether a search finds such a form is partly chance, and can make similar precursors' binding differ by over 2 eV. The precursor's carbon has no sink in the model's main runs, so any that stays shuts the face, and limits the growth by assumption. A lack of deposition by the precursor alone, or a window's upper end, is therefore no sign that it's stable. In the other limit, if its carbon can also become graphite with no barrier, which may be too easy, the precursor alone first goes on depositing at 150 °C in rev-vdW-DF2. Only bare C atoms and chains become graphite, so any other fragments can jam the face, and delay that by over 100 K. Near or below the simulated amounts of Ni*, DFT's layers rebuild the face or react, so their saturation is unsure, and a real face may go on reacting.", "rev-vdW-DF2": 0.0, "r²SCAN+rVV10": 0.0, "optB88-vdW": 0.0, "RPBE": 0.0}, {"member": "NiSi(111)", "note": "Any metal from the precursor by itself grows at this compound face's rates, though it would soon cover the face, so such growth may be false. The precursor's carbon has no sink in the model's main runs, so any that stays shuts the face, and limits the growth by assumption. A lack of deposition by the precursor alone, or a window's upper end, is therefore no sign that it's stable. In the other limit, if its carbon can also become graphite with no barrier, which may be too easy, the precursor alone first goes on depositing at 325 °C in rev-vdW-DF2. Only bare C atoms and chains become graphite, so any other fragments can jam the face, and delay that by over 100 K. At 275 °C in RPBE, where no growth is given, Ni starts to deposit within 200 more cycles, though perhaps not as the pure film. A functional was run so long at one temperature at most, so growth may start late at others too.", "rev-vdW-DF2": 0.0, "r²SCAN+rVV10": 0.0, "optB88-vdW": 0.0, "RPBE": 0.0}, {"member": "NiSi₂(111)", "note": "Any metal from the precursor by itself grows at this compound face's rates, though it would soon cover the face, so such growth may be false. The precursor's carbon has no sink in the model's main runs, so any that stays shuts the face, and limits the growth by assumption. A lack of deposition by the precursor alone, or a window's upper end, is therefore no sign that it's stable. In the other limit, if its carbon can also become graphite with no barrier, which may be too easy, the precursor alone first goes on depositing at 250 °C in rev-vdW-DF2. Only bare C atoms and chains become graphite, so any other fragments can jam the face, and delay that by over 100 K. Growth counts as self-limited at 300 °C in optB88-vdW, though it's unlimited at a lower temperature. Only thresholds tell the two apart, so it may still rise in step with the dose. At 225 °C in RPBE, where no growth is given, Ni starts to deposit within 200 more cycles, though perhaps not as the pure film. A functional was run so long at one temperature at most, so growth may start late at others too. Near or below the simulated amounts of Ni* and CH2CHCH2*, DFT's layers rebuild the face or react, so their saturation is unsure, and a real face may go on reacting.", "rev-vdW-DF2": 0.0, "r²SCAN+rVV10": 0.0, "optB88-vdW": 0.0, "RPBE": 0.0}, {"member": "δ-Ni₂Si(100)", "note": "Any metal from the precursor by itself grows at this compound face's rates, though it would soon cover the face, so such growth may be false. At 200 °C in optB88-vdW the deposit rises in step with the precursor's dose, though the precursor alone deposits almost nothing. That run has only the shared steps, and may crowd the precursor's own O, N or Si differently, so either result may be false. As the precursor lands, a ligand already lets go of much of its hold on the metal, so its binding includes that, and its first barriers aren't those of the whole molecule. Whether a search finds such a form is partly chance, and can make similar precursors' binding differ by over 2 eV. The precursor's carbon has no sink in the model's main runs, so any that stays shuts the face, and limits the growth by assumption. A lack of deposition by the precursor alone, or a window's upper end, is therefore no sign that it's stable. In the other limit, if its carbon can also become graphite with no barrier, which may be too easy, the precursor alone first goes on depositing at 125 °C in rev-vdW-DF2. Only bare C atoms and chains become graphite, so any other fragments can jam the face, and delay that by over 100 K. Growth counts as self-limited at 150 to 175 °C in optB88-vdW, though it's unlimited at a lower temperature. Only thresholds tell the two apart, so it may still rise in step with the dose.", "rev-vdW-DF2": 0.0, "r²SCAN+rVV10": 0.0, "optB88-vdW": 0.0, "RPBE": 0.0}], "agreement": {"margin": 25.0, "all methods but RPBE": {"on_each_member's_sign": {"agree": 0, "disagree": 0, "too_close_to_tell": 4}, "on_each_pair's_order": {"agree": 0, "disagree": 0, "too_close_to_tell": 6}}, "all methods": {"on_each_member's_sign": {"agree": 0, "disagree": 0, "too_close_to_tell": 4}, "on_each_pair's_order": {"agree": 0, "disagree": 0, "too_close_to_tell": 6}}, "r²SCAN+rVV10 against rev-vdW-DF2": {"on_each_member's_sign": {"agree": 0, "disagree": 0, "too_close_to_tell": 4}, "on_each_pair's_order": {"agree": 0, "disagree": 0, "too_close_to_tell": 6}, "mean_difference": 0.0, "mean_absolute_difference_as_percent_of_the_mean_size": null, "mean_absolute_difference_in_changes_between_members_as_percent_of_their_mean_size": null}, "optB88-vdW against rev-vdW-DF2": {"on_each_member's_sign": {"agree": 0, "disagree": 0, "too_close_to_tell": 4}, "on_each_pair's_order": {"agree": 0, "disagree": 0, "too_close_to_tell": 6}, "mean_difference": 0.0, "mean_absolute_difference_as_percent_of_the_mean_size": null, "mean_absolute_difference_in_changes_between_members_as_percent_of_their_mean_size": null}, "RPBE against rev-vdW-DF2": {"on_each_member's_sign": {"agree": 0, "disagree": 0, "too_close_to_tell": 4}, "on_each_pair's_order": {"agree": 0, "disagree": 0, "too_close_to_tell": 6}, "mean_difference": 0.0, "mean_absolute_difference_as_percent_of_the_mean_size": null, "mean_absolute_difference_in_changes_between_members_as_percent_of_their_mean_size": null}}}]}